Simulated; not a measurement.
{"material": "P6₃/mmc Li₃P(0001) on R-3m NiBr₂(0001)", "family": "junctions of semiconductors and insulators", "design": {"substrate": "NiBr2", "film": "Li3P", "fit": 1}, "method": "One abrupt interface between two stoichiometric slabs in vacuum, at 0 K, with the film strained to the substrate. Indices are on the axes of each space group's standard setting. Each crystal was relaxed beforehand in r²SCAN+rVV10 in VASP. The learned potential PET-MAD ranked its faces and endings, and with D3 chose the arrangement, and but for magnetic metals and some other magnets set the film's thinning and inner displacements and each slab's far face, which DFT holds as they are. r²SCAN+rVV10 in our DFT code (PAW, 480 eV, dipole correction) relaxed up to 6 Å on each side of the interface, and the same atoms of each slab alone, for up to three pairs of endings. The values are those of the pair with the highest work of separation less the cost of its two cuts, which is the potential's less what the bare slabs gain in DFT. Band edges are those of the unstrained bulk crystals in HSE06, plus any spin–orbit shift from r²SCAN in VASP, lined up by the atoms' potentials in each slab's middle, and followed to the interface along any field there.", "check_against_measurements": {"summary": "The valence offsets were compared with published measurements on 103 pairs, whatever face was measured, and the conduction offsets on 40, many of them derived from measured gaps. They were 0.91 and 0.93 eV off (root mean square). Half of the valence offsets were within 0.38 eV, but 19 missed by over 1 eV, and the worst by 3.9 eV. Sorted afterwards, those with a face that is said to be made neutral by a partly filled plane, or with a warning of a field, did no better than predicting no change, and those with a gap of over 6 eV were about 1.2 eV off. The work and the dipole are unchecked. About a fifth of the library was added after this comparison: most of its magnets, ordered alloys and semimetals, every crystal of over 24 atoms, and those with Pr, Nd or a noble gas.", "properties": {"valence offset": {"bar": "missed, with a mean error in a change of 0.92 eV, against a bar of 0.35 and 1.76 for predicting no change", "least_change_taken_as_resolved": "0.95 eV"}, "conduction offset": {"bar": "missed, with a mean error in a change of 0.70 eV, against a bar of 0.35 and 1.42 for predicting no change", "least_change_taken_as_resolved": "0.95 eV"}}}, "known_limit": "Our DFT code often warns that a k-mesh, which is shifted off Γ, lacks the crystal's symmetry. For 107 bulk crystals with that warning, the HSE06 gaps were within 0.1 eV of VASP's. Its effect on the slabs is untested.", "warnings": ["HSE06 can miss a magnet's gap by over 1 eV. It makes those of iron(III)'s and chromium(III)'s oxides too wide, and those of manganese(II)'s compounds too narrow.", "Nothing tests how far the two crystals would react in time, or whether this interface could be grown. Other faces, endings or oxygen contents can give very different values."], "caution": "Some of these results are doubtful; see the notes after them.", "substrate": {"formula": "NiBr2", "space_group": "R-3m", "lattice_lengths_A": [3.643, 3.643, 18.213], "face": "(0001)", "cells_in_the_ending": 1, "outer_planes_before_relaxing": "Br, Ni at 1.4 Å, Br at 2.8 Å", "on_the_relaxed_bare_face": "each element's outermost atom lies at a depth of 0.0 Å for Br and 1.4 Å for Ni", "hse06_gap_eV": 3.28, "r2scan_rvv10_gap_without_spin_orbit_coupling_eV": 1.82, "spin_orbit_coupling_included": true, "bare_ionisation_energy_eV": 7.15, "bare_electron_affinity_eV": 3.87}, "film": {"formula": "Li3P", "space_group": "P6_3/mmc", "lattice_lengths_A": [4.221, 4.221, 7.534], "face": "(0001)", "cells_in_the_ending": 1, "outer_planes_before_relaxing": "Li, LiP at 1.3 Å, Li at 2.5 Å", "on_the_relaxed_bare_face": "each element's outermost atom lies at a depth of 0.0 Å for Li and 1.1 Å for P", "note": "The lattice lengths are the unstrained crystal's, and the bare levels the strained film's.", "hse06_gap_eV": 1.28, "r2scan_rvv10_gap_without_spin_orbit_coupling_eV": 1.05, "spin_orbit_coupling_included": false, "bare_ionisation_energy_eV": 3.37, "bare_electron_affinity_eV": 2.08}, "fit": "3 cells of Li₃P(0001) on 4 of NiBr₂(0001), with [01-10] along [11-20], in 46.0 Å² and 108 atoms; the film is strained by −0.4% and −0.4% in the plane and +0.1% along its normal", "values": {"valence_offset_eV": 2.02, "conduction_offset_eV": 0.02, "work_of_separation_J_per_m2": 0.41, "shortest_distance_across_A": 2.71, "interface_dipole_eV": -1.77, "alignment": "between types I and II, as the two conduction edges are nearly level"}, "standard_errors": {}, "definitions": {"valence_offset_eV": "The film's valence edge less the substrate's.", "conduction_offset_eV": "The film's conduction edge less the substrate's.", "work_of_separation_J_per_m2": "The energy to part the interface into two relaxed slabs, with the film still strained.", "shortest_distance_across_A": "The shortest distance between an atom of the substrate and one of the film.", "interface_dipole_eV": "How far joining raises the film's levels against the substrate's, from where a common vacuum level puts them."}, "search": ["the learned potential PET-MAD, with D3's dispersion, relaxed 32 placings, and has a work of separation of 0.41 J/m² for this one", "NiBr₂ ends, before relaxing and in one cell of its face, in Br, Ni at 1.4 Å, Br at 2.8 Å", "Li₃P ends, before relaxing and in one cell of its face, in Li, LiP at 1.3 Å, Li at 2.5 Å", "the potential has no spin, and was given Mg in place of Ni", "in the search, magnetic NiBr₂ kept its bulk's structure throughout"], "other_endings": [], "bonding": "shortest distance across 2.71 Å (Li–Br, the film's atom first); contacts within 1.17 times their covalent radii and 0.7 Å of both atoms' shortest: Li–Br 6.5 per nm² at 2.71–2.79 Å", "magnetism": ["bulk NiBr₂ is antiferromagnetic, with 1.5 µB on Ni, which came lowest from 4 collinear starts in VASP's r²SCAN before it was relaxed, by 5 meV for each magnetic atom; longer and non-collinear orders weren't tried, and the real crystal's may differ", "in our DFT code's spheres, which differ from VASP's, its magnetic atoms nearest the interface have 1.5 µB on Ni, against 1.5 µB on Ni at the bare face; inside the slab they have 1.5 µB on Ni", "NiBr₂'s cells are counted as magnetic ones, and its slab's moments needn't cancel", "NiBr₂'s spin–orbit shifts are for one arbitrary direction of its spins", "with spins started as in the bulk, the joined cell has 7.6 µB, and its parts 8.0"], "moments_of_the_structures_atoms_bohr_magnetons": [0.17, 1.53, 0.17, -0.17, -1.53, -0.17, 0.16, 1.48, 0.14, 0.17, 1.53, 0.17, -0.17, -1.53, -0.17, 0.16, 1.47, 0.15, 0.17, 1.53, 0.17, -0.17, -1.53, -0.17, 0.15, 1.47, 0.14, 0.17, 1.53, 0.17, -0.17, -1.53, -0.17, 0.16, 1.47, 0.14, 0.0, 0.0, 0.0, 0.0, 0.0, 0.0, 0.0, 0.0, 0.0, -0.0, 0.0, 0.0, 0.0, -0.0, 0.0, 0.0, 0.0, 0.0, 0.0, 0.0, 0.0, 0.0, 0.02, 0.0, 0.0, -0.0, -0.0, 0.0, -0.0, 0.0, 0.0, 0.0, 0.0, -0.0, 0.0, 0.0, 0.0, -0.0, 0.0, 0.0, 0.0, 0.0, 0.0, 0.0, 0.0, 0.0, 0.02, 0.0, -0.0, -0.0, 0.0, -0.0, -0.0, 0.0, 0.0, 0.0, 0.0, -0.0, 0.0, 0.0, 0.0, -0.0, 0.0, 0.0, 0.0, 0.0, 0.0, 0.0, 0.0, 0.0, 0.02, 0.0], "structure": {"cell_A": [[7.286, 0.0, 0.0], [-3.643, 6.31, 0.0], [0.0, 0.0, 51.84]], "symbols": "Br Ni Br Br Ni Br Br Ni Br Br Ni Br Br Ni Br Br Ni Br Br Ni Br Br Ni Br Br Ni Br Br Ni Br Br Ni Br Br Ni Br Li Li P Li Li Li P Li Li Li P Li Li Li P Li Li Li P Li Li Li P Li Li Li P Li Li Li P Li Li Li P Li Li Li P Li Li Li P Li Li Li P Li Li Li P Li Li Li P Li Li Li P Li Li Li P Li Li Li P Li Li Li P Li", "substrate_atoms": 36, "positions_from_the_learned_potential_A": [[0.0, 0.0, 6.55], [1.82, 1.05, 7.97], [0.0, 2.1, 9.39], [1.82, 1.05, 12.62], [0.0, 2.1, 14.04], [0.0, 0.0, 15.46], [0.0, 2.1, 18.69], [0.0, 0.0, 20.11], [1.82, 1.05, 21.53], [-1.82, 3.15, 6.55], [0.0, 4.21, 7.97], [-1.82, 5.26, 9.39], [0.0, 4.21, 12.62], [-1.82, 5.26, 14.04], [-1.82, 3.15, 15.46], [-1.82, 5.26, 18.69], [-1.82, 3.15, 20.11], [-0.0, 4.21, 21.53], [3.64, 0.0, 6.55], [5.46, 1.05, 7.97], [3.64, 2.1, 9.39], [5.46, 1.05, 12.62], [3.64, 2.1, 14.04], [3.64, 0.0, 15.46], [3.64, 2.1, 18.69], [3.64, -0.0, 20.11], [5.46, 1.05, 21.53], [1.82, 3.15, 6.55], [3.64, 4.21, 7.97], [1.82, 5.26, 9.39], [3.64, 4.21, 12.62], [1.82, 5.26, 14.04], [1.82, 3.15, 15.46], [1.82, 5.26, 18.69], [1.82, 3.15, 20.11], [3.64, 4.21, 21.53], [-3.54, 6.24, 45.29], [-1.12, 6.24, 44.04], [-2.33, 4.14, 44.15], [-3.55, 6.24, 42.87], [-2.33, 4.14, 41.63], [-1.11, 6.25, 40.39], [-3.54, 6.25, 40.39], [-2.33, 4.14, 39.14], [-3.54, 6.25, 37.87], [-1.11, 6.25, 36.62], [-2.33, 4.14, 36.62], [-3.54, 6.25, 35.37], [-2.33, 4.14, 34.1], [-1.11, 6.25, 32.85], [-3.54, 6.25, 32.85], [-2.33, 4.14, 31.6], [-3.54, 6.25, 30.33], [-1.11, 6.25, 29.08], [-2.33, 4.14, 29.13], [-3.54, 6.24, 27.86], [-2.33, 4.14, 26.61], [-1.1, 6.24, 25.45], [-3.54, 6.24, 25.36], [-2.34, 4.15, 24.17], [3.74, 2.04, 45.29], [-1.12, 2.04, 44.04], [1.31, 6.24, 44.15], [3.74, 2.04, 42.87], [1.31, 6.24, 41.63], [-1.11, 2.04, 40.39], [3.74, 2.04, 40.39], [1.31, 6.25, 39.14], [3.74, 2.04, 37.87], [-1.11, 2.04, 36.62], [1.31, 6.25, 36.62], [3.74, 2.04, 35.37], [1.31, 6.25, 34.1], [-1.11, 2.04, 32.85], [3.74, 2.04, 32.85], [1.31, 6.25, 31.6], [3.74, 2.04, 30.33], [-1.11, 2.04, 29.09], [1.32, 6.25, 29.13], [3.75, 2.04, 27.85], [1.32, 6.22, 26.61], [-1.11, 2.04, 25.46], [3.75, 2.04, 25.36], [1.34, 6.29, 24.18], [0.1, 4.14, 45.29], [2.53, 4.14, 44.04], [1.31, 2.04, 44.15], [0.1, 4.14, 42.87], [1.31, 2.04, 41.63], [2.53, 4.14, 40.39], [0.1, 4.14, 40.39], [1.31, 2.04, 39.14], [0.1, 4.14, 37.87], [2.53, 4.14, 36.62], [1.31, 2.04, 36.62], [0.1, 4.14, 35.37], [1.31, 2.04, 34.1], [2.53, 4.14, 32.85], [0.1, 4.14, 32.85], [1.31, 2.04, 31.6], [0.1, 4.14, 30.33], [2.53, 4.14, 29.08], [1.32, 2.04, 29.13], [0.1, 4.14, 27.88], [1.32, 2.05, 26.61], [2.53, 4.14, 25.41], [0.1, 4.14, 25.41], [1.33, 1.98, 24.18]], "relaxed_positions_A": [[0.0, 0.0, 6.55], [1.82, 1.05, 7.97], [0.0, 2.1, 9.39], [1.82, 1.05, 12.62], [0.0, 2.1, 14.04], [0.0, 0.0, 15.46], [-0.02, 2.09, 18.7], [-0.0, -0.0, 20.11], [1.81, 1.06, 21.57], [-1.82, 3.15, 6.55], [0.0, 4.21, 7.97], [-1.82, 5.26, 9.39], [0.0, 4.21, 12.62], [-1.82, 5.26, 14.04], [-1.82, 3.15, 15.46], [-1.82, 5.28, 18.7], [-1.83, 3.17, 20.09], [-0.0, 4.21, 21.53], [3.64, 0.0, 6.55], [5.46, 1.05, 7.97], [3.64, 2.1, 9.39], [5.46, 1.05, 12.62], [3.64, 2.1, 14.04], [3.64, 0.0, 15.46], [3.65, 2.1, 18.71], [3.66, -0.01, 20.09], [5.47, 1.03, 21.57], [1.82, 3.15, 6.55], [3.64, 4.21, 7.97], [1.82, 5.26, 9.39], [3.64, 4.21, 12.62], [1.82, 5.26, 14.04], [1.82, 3.15, 15.46], [1.84, 5.24, 18.7], [1.81, 3.14, 20.09], [3.66, 4.21, 21.58], [-3.54, 6.24, 45.36], [-1.11, 6.24, 44.11], [-2.33, 4.14, 44.22], [-3.54, 6.24, 42.94], [-2.33, 4.14, 41.7], [-1.11, 6.24, 40.46], [-3.54, 6.24, 40.46], [-2.33, 4.14, 39.21], [-3.54, 6.24, 37.94], [-1.11, 6.24, 36.69], [-2.33, 4.14, 36.69], [-3.54, 6.24, 35.44], [-2.33, 4.14, 34.17], [-1.11, 6.24, 32.92], [-3.54, 6.24, 32.92], [-2.33, 4.14, 31.67], [-3.54, 6.24, 30.4], [-1.11, 6.25, 29.12], [-2.33, 4.14, 29.16], [-3.54, 6.25, 27.89], [-2.33, 4.14, 26.61], [-1.11, 6.24, 25.41], [-3.54, 6.24, 25.38], [-2.35, 4.15, 24.06], [3.74, 2.04, 45.36], [-1.11, 2.04, 44.11], [1.31, 6.24, 44.22], [3.74, 2.04, 42.94], [1.31, 6.24, 41.7], [-1.11, 2.04, 40.46], [3.75, 2.04, 40.46], [1.32, 6.24, 39.21], [3.75, 2.04, 37.94], [-1.11, 2.04, 36.69], [1.32, 6.24, 36.69], [3.75, 2.04, 35.44], [1.32, 6.24, 34.17], [-1.11, 2.04, 32.92], [3.75, 2.04, 32.92], [1.32, 6.24, 31.67], [3.75, 2.04, 30.4], [-1.11, 2.04, 29.12], [1.32, 6.24, 29.16], [3.75, 2.03, 27.89], [1.32, 6.23, 26.61], [-1.11, 2.04, 25.42], [3.75, 2.04, 25.38], [1.34, 6.3, 24.06], [0.1, 4.14, 45.36], [2.53, 4.14, 44.11], [1.31, 2.03, 44.22], [0.1, 4.14, 42.94], [1.31, 2.04, 41.7], [2.53, 4.14, 40.46], [0.1, 4.14, 40.46], [1.32, 2.04, 39.21], [0.1, 4.14, 37.94], [2.53, 4.14, 36.69], [1.32, 2.04, 36.69], [0.1, 4.14, 35.44], [1.32, 2.04, 34.17], [2.53, 4.14, 32.92], [0.1, 4.14, 32.92], [1.32, 2.04, 31.67], [0.1, 4.14, 30.4], [2.53, 4.14, 29.11], [1.32, 2.04, 29.16], [0.1, 4.14, 27.9], [1.32, 2.05, 26.62], [2.53, 4.14, 25.38], [0.11, 4.14, 25.39], [1.33, 1.99, 24.07]], "largest_force_eV_per_A": 0.05}, "notes_on_the_results": {"warnings": ["The joined cell has next to no gap in r²SCAN, so the offsets depend on how the states there are filled."]}, "run_times": ["structure search with the learned potential PET-MAD and D3 (108 atoms): 59 s on 16 vCPUs (AMD EPYC).", "r²SCAN+rVV10 potentials and edges of a bulk crystal in our DFT code, 2 runs (6 to 8 atoms): 4 to 11 s each on 16 vCPUs (AMD EPYC, Intel Xeon).", "HSE06 band edges of a bulk crystal in our DFT code, 2 runs (6 to 8 atoms): 5 to 20 s each on 16 vCPUs (AMD EPYC, Intel Xeon).", "r²SCAN+rVV10 relaxation of a slab in our DFT code, 3 runs (36 to 108 atoms): 32 to 1,845 s each on 16 vCPUs (AMD EPYC, Intel Xeon).", "r²SCAN+rVV10 single point of a slab in our DFT code, 3 runs (36 to 108 atoms): 17 to 380 s each on 16 vCPUs (AMD EPYC, Intel Xeon)."]}